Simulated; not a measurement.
{"series": "Ordered monolayers: R = octyl; bare Rh(111); 4.02 molecules per nm²", "what_changes": "the head", "about": "These values are gathered from the members' own records, and the series may have further members that aren't given here. A pair of members is compared in the methods that have both. The methods disagree on it if two put it in opposite orders, each by more than any stated margin, and it's otherwise too close to tell if one is within that margin. Signs are counted likewise. A percentage is null where the mean size is within the margin. Agreement between methods doesn't show that they're right.", "quantities": [{"quantity": "the energy of the equation, per molecule, in eV", "methods_and_checks": ["Plane-wave PAW DFT in VASP 6.6.1, at 0 K with no vibrations. rev-vdW-DF2 relaxed the structures, and r²SCAN+rVV10, optB88-vdW and BEEF-vdW are single points on those. These calculations missed our marks against measured monolayers, as their changes of work function are off by 69 to 87%, mostly too negative, and their energies are unchecked. A second, harder search of 55 random layers found a packing over 0.1 eV lower for 3 of them, by up to 0.3 eV (16%). It moved their changes of work function, which depend strongly on the packing, by about 0.14 eV (12%) on average, and by up to 1.6 eV."], "members": [{"member": "R–COOH → RCOO* + ½ H₂", "rev-vdW-DF2": -1.45, "r²SCAN+rVV10": -1.66, "optB88-vdW": -1.81, "BEEF-vdW": -1.07}, {"member": "R–C≡CH → RCC* + ½ H₂", "rev-vdW-DF2": -2.65, "r²SCAN+rVV10": -2.92, "optB88-vdW": -2.74, "BEEF-vdW": -1.95}, {"member": "R–NH₂ → RNH₂*", "rev-vdW-DF2": -1.71, "r²SCAN+rVV10": -1.89, "optB88-vdW": -1.98, "BEEF-vdW": -1.13}, {"member": "R–OH → RO* + ½ H₂", "rev-vdW-DF2": -0.95, "r²SCAN+rVV10": -1.1, "optB88-vdW": -1.25, "BEEF-vdW": -0.56}, {"member": "R–PO(OH)₂ → RPO₃* + H₂", "rev-vdW-DF2": -1.4, "r²SCAN+rVV10": -1.63, "optB88-vdW": -1.77, "BEEF-vdW": -0.83}, {"member": "R–PO(OH)₂ → RPO₃H* + ½ H₂", "rev-vdW-DF2": -2.08, "r²SCAN+rVV10": -2.38, "optB88-vdW": -2.47, "BEEF-vdW": -1.4}, {"member": "R–SH → RS* + ½ H₂", "rev-vdW-DF2": -2.62, "r²SCAN+rVV10": -2.83, "optB88-vdW": -2.83, "BEEF-vdW": -2.02}, {"member": "R–SO₃H → RSO₃* + ½ H₂", "rev-vdW-DF2": -1.7, "r²SCAN+rVV10": -2.05, "optB88-vdW": -2.06, "BEEF-vdW": -1.21}], "agreement": {"margin": 0.1, "all methods": {"on_each_member's_sign": {"agree": 8, "disagree": 0}, "on_each_pair's_order": {"agree": 24, "disagree": 0, "too_close_to_tell": 4}}, "r²SCAN+rVV10 against rev-vdW-DF2": {"on_each_member's_sign": {"agree": 8, "disagree": 0}, "on_each_pair's_order": {"agree": 25, "disagree": 0, "too_close_to_tell": 3}, "mean_difference": -0.237, "mean_absolute_difference_as_percent_of_the_mean_size": 13.0, "mean_absolute_difference_in_changes_between_members_as_percent_of_their_mean_size": 11.1}, "optB88-vdW against rev-vdW-DF2": {"on_each_member's_sign": {"agree": 8, "disagree": 0}, "on_each_pair's_order": {"agree": 25, "disagree": 0, "too_close_to_tell": 3}, "mean_difference": -0.294, "mean_absolute_difference_as_percent_of_the_mean_size": 16.1, "mean_absolute_difference_in_changes_between_members_as_percent_of_their_mean_size": 16.2}, "BEEF-vdW against rev-vdW-DF2": {"on_each_member's_sign": {"agree": 8, "disagree": 0}, "on_each_pair's_order": {"agree": 24, "disagree": 0, "too_close_to_tell": 4}, "mean_difference": 0.549, "mean_absolute_difference_as_percent_of_the_mean_size": 30.2, "mean_absolute_difference_in_changes_between_members_as_percent_of_their_mean_size": 20.3}}}, {"quantity": "the change of work function, in eV", "methods_and_checks": ["Plane-wave PAW DFT in VASP 6.6.1, at 0 K with no vibrations. rev-vdW-DF2 relaxed the structures, and r²SCAN+rVV10, optB88-vdW and BEEF-vdW are single points on those. These calculations missed our marks against measured monolayers, as their changes of work function are off by 69 to 87%, mostly too negative, and their energies are unchecked. A second, harder search of 55 random layers found a packing over 0.1 eV lower for 3 of them, by up to 0.3 eV (16%). It moved their changes of work function, which depend strongly on the packing, by about 0.14 eV (12%) on average, and by up to 1.6 eV."], "members": [{"member": "R–COOH → RCOO* + ½ H₂", "rev-vdW-DF2": -1.42, "r²SCAN+rVV10": -1.36, "optB88-vdW": -1.37, "BEEF-vdW": -1.22}, {"member": "R–C≡CH → RCC* + ½ H₂", "rev-vdW-DF2": -1.49, "r²SCAN+rVV10": -1.45, "optB88-vdW": -1.45, "BEEF-vdW": -1.33}, {"member": "R–NH₂ → RNH₂*", "rev-vdW-DF2": -2.88, "r²SCAN+rVV10": -2.9, "optB88-vdW": -2.88, "BEEF-vdW": -2.8}, {"member": "R–OH → RO* + ½ H₂", "rev-vdW-DF2": -2.03, "r²SCAN+rVV10": -1.95, "optB88-vdW": -1.99, "BEEF-vdW": -1.87}, {"member": "R–PO(OH)₂ → RPO₃* + H₂", "rev-vdW-DF2": -1.07, "r²SCAN+rVV10": -0.87, "optB88-vdW": -0.99, "BEEF-vdW": -0.8}, {"member": "R–PO(OH)₂ → RPO₃H* + ½ H₂", "rev-vdW-DF2": -1.62, "r²SCAN+rVV10": -1.54, "optB88-vdW": -1.6, "BEEF-vdW": -1.43}, {"member": "R–SH → RS* + ½ H₂", "rev-vdW-DF2": -1.63, "r²SCAN+rVV10": -1.57, "optB88-vdW": -1.57, "BEEF-vdW": -1.44}, {"member": "R–SO₃H → RSO₃* + ½ H₂", "rev-vdW-DF2": -2.64, "r²SCAN+rVV10": -2.58, "optB88-vdW": -2.58, "BEEF-vdW": -2.4}], "agreement": {"margin": 0.3, "all methods": {"on_each_member's_sign": {"agree": 8, "disagree": 0}, "on_each_pair's_order": {"agree": 21, "disagree": 0, "too_close_to_tell": 7}}, "r²SCAN+rVV10 against rev-vdW-DF2": {"on_each_member's_sign": {"agree": 8, "disagree": 0}, "on_each_pair's_order": {"agree": 21, "disagree": 0, "too_close_to_tell": 7}, "mean_difference": 0.07, "mean_absolute_difference_as_percent_of_the_mean_size": 4.1, "mean_absolute_difference_in_changes_between_members_as_percent_of_their_mean_size": 8.8}, "optB88-vdW against rev-vdW-DF2": {"on_each_member's_sign": {"agree": 8, "disagree": 0}, "on_each_pair's_order": {"agree": 21, "disagree": 0, "too_close_to_tell": 7}, "mean_difference": 0.0437, "mean_absolute_difference_as_percent_of_the_mean_size": 2.4, "mean_absolute_difference_in_changes_between_members_as_percent_of_their_mean_size": 4.1}, "BEEF-vdW against rev-vdW-DF2": {"on_each_member's_sign": {"agree": 8, "disagree": 0}, "on_each_pair's_order": {"agree": 21, "disagree": 0, "too_close_to_tell": 7}, "mean_difference": 0.186, "mean_absolute_difference_as_percent_of_the_mean_size": 10.1, "mean_absolute_difference_in_changes_between_members_as_percent_of_their_mean_size": 9.1}}}]}